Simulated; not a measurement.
{"reaction": "MoH2(EtCp)2 + N2H4 → MoH2(NH2NH)(EtCp) + EtCpH", "what": "Protolysis in the gas: the NH2NH of N2H4 takes the place of EtCp on Mo, and that leaves with its H.", "abbreviations": {"EtCpH": "1-ethylcyclopentadiene, C7H10", "EtCp": "ethylcyclopentadienyl, C7H9"}, "about": "One reaction of two uncharged molecules in the gas. The first is a precursor for atomic layer or chemical vapour deposition, a fragment of one or the product of its earlier exchanges, and the other a co-reactant, etchant, by-product or radical that it may meet. Such reactions run where doses overlap, and are only analogues of those on a surface. The reaction was listed by rule, so the same pair may react faster in another way, and its molecules may never have been made. Each is taken as a monomer, though some, such as BH3 and many of Al's, dimerise. Formulas show which atoms are joined, and no multiple bonds.", "method": {"program": "PySCF 2.15.1, in Gaussian basis sets with density fitting. Elements beyond Kr have scalar-relativistic core potentials, and lighter ones no relativity.", "search": "The learned potential OrbMol-v2 searched each molecule's shapes, conformers and spins. It sought the path from random guesses with the bonds half made, and by drawing the free molecules together, and followed each saddle down on both sides. Isomers of one complex are taken to interconvert freely.", "structures": "The lowest few forms of each molecule and the lowest path's saddles were relaxed in ωB97X-D3(BJ), in def2-TZVP with def2-SVP on C and H. So were that path's intermediates, and the reactants' complex and the deepest one where the potential binds them by over 34 kJ/mol, in one whole spin. That functional also gave the harmonic vibrations (by finite differences), the dipoles, the Mayer bond orders and the Hirshfeld charges, whose free atoms are spherical, spin-restricted Hartree–Fock ones.", "energies": "Single points on those structures in def2-TZVPD, with no counterpoise correction. ωB97M-V is the main method, and each molecule has the spin that is lowest in it. Open shells are unrestricted, and so is a singlet saddle, pair's complex or molecule with a partly filled d shell, where ωB97X-D3(BJ) finds that lower. Those states were tested for stability only in that functional, from which the others start. The d⁰ molecules of Cr, Ru and Os were tested too, unless a doubt says otherwise, but are taken as open shells only where all four functionals prefer that by 8 kJ/mol or more, since exact exchange favours it. Other singlet molecules are restricted and untested. r²SCAN has no exact exchange, and usually puts barriers too low. Spin–orbit coupling is left out, but for the levels of free O, OH and halogen atoms, which are from separate first-order PBE0 runs in our DFT code.", "thermal_terms": "Ideal gases at 1 bar, of rigid rotors with unscaled harmonic vibrations, each in one conformer. The entropy of modes under about 100 cm⁻¹ is damped by Grimme's formula. All the methods share these terms.", "rates": "Transition-state theory from the free reactants over each saddle, with Eckart's tunnelling. That is in series with their meeting, as hard spheres 5 Å across, and with the products' parting, by detailed balance with such a meeting (or for a single product, with its falling apart at kT/h). They're forward rates, in the limit of high pressure, with any complex in a steady state. An error of 10 kJ/mol changes one eightfold at 300 °C. The shared entropies' error can be tenfold too, and isn't in the spread."}, "known_errors": ["Against measurements on small molecules, ωB97M-V missed three of our five marks. Its reaction enthalpies are off by 7 kJ/mol on average (8%) in 27 cases with no transition metal, which passed, and by 20 (24%) in 14 with one, which missed. Its 16 rates of abstraction are off threefold on average, which passed. Its 12 other rates are off twentyfold, and their changes between like cases by 106%, which missed. The worst are its only two of transition metals: Ti(NMe2)4 with NH3 is ten million times too slow, for no known reason, and Fe(CO)4 with H2, which changes spin, 20,000 times too fast. Its 20 activation energies are off by 7 kJ/mol (42%), which missed. In that order CCSD(T), which lacks that Ti case, is off by 6%, 16%, elevenfold, eightfold and 21%. Four more cases have no calculated rate. Nearly all the rates are of silanes and germanes, and none is of Mo, W, Ru, Rh or Ir, nor of an exchange between centres, a silylation, an addition to an oxo or a transfer of O.", "In 47 random cases with a rate, most of them small, a separate search from other random starts gave one over ten times higher in 1 (2%), by 300,000 times, and over ten times lower in 2.", "DFT refines only the potential's lowest saddle for a stage, unless that fails. "], "molecules": {"MoH2(EtCp)2": {"spin": "singlet", "reacting_bonds": ["Mo–C 2.22 Å, order 0.54; summed over that group's 5 donor atoms, 2.37"], "charges_e": ["Mo +0.35"], "dipole_D": 0.99, "symmetry_number": 1}, "N2H4": {"spin": "singlet", "reacting_bonds": ["H–N 1.02 Å, order 0.99"], "dipole_D": 2.04, "symmetry_number": 2}, "MoH2(NH2NH)(EtCp)": {"spin": "singlet", "reacting_bonds": ["Mo–N 1.93 Å, order 0.84; summed over that group's 2 donor atoms, 1.26"], "charges_e": ["Mo +0.38"], "dipole_D": 3.66, "symmetry_number": 1}, "EtCpH": {"spin": "singlet", "reacting_bonds": ["H–C 1.11 Å, order 0.92"], "dipole_D": 0.76, "symmetry_number": 1}}, "reaction_enthalpy_at_298_K_kJ_mol": {"ωB97M-V": 144.0, "PW6B95-D3(BJ)": 151.1, "PBE0-D3(BJ)": 148.2, "r²SCAN-D4": 130.5, "range": "20.6 kJ/mol, 14% of their mean size", "signs": "agree"}, "of_which_zero_point_kJ_mol": -6.6, "reaction_entropy_at_298_K_J_mol_K": 30.4, "ωB97M-V_reaction_free_energy_at_1_bar_kJ_mol": {"100 °C": 132.4, "200 °C": 128.7, "300 °C": 125.0, "400 °C": 121.2}, "paths": [{"whole_spin": "singlet", "tries": 248, "path": "The lowest found. A lower one may exist.", "stages": [{"imaginary_mode_cm-1": "1232i", "enthalpy_over_the_free_reactants_at_298_K_kJ_mol": {"ωB97M-V": 158.0, "PW6B95-D3(BJ)": 157.7, "PBE0-D3(BJ)": 146.1, "r²SCAN-D4": 127.0, "range": "31.0 kJ/mol, 21% of their mean size", "signs": "agree"}, "of_which_zero_point_kJ_mol": -8.7, "entropy_at_298_K_J_mol_K": -181.8, "parting": ["Mo–C 2.82 Å, order 0.23; summed over that group's 5 donor atoms, 0.39", "H–N 1.37 Å, order 0.33"], "forming": ["Mo–N 2.06 Å, order 0.68; summed over that group's 2 donor atoms, 1.12", "H–C 1.35 Å, order 0.54"], "charge_on_the_first_reactants_atoms_e": -0.18, "structure_Å": "Mo 0.00 0.00 0.00; C 2.15 -3.48 -0.72; H 1.28 -2.95 -1.15; H 2.75 -3.87 -1.56; H 1.77 -4.35 -0.15; C 2.97 -2.55 0.16; H 3.87 -3.07 0.52; H 3.33 -1.70 -0.45; C 2.22 -2.00 1.35; C 2.81 -1.14 2.35; H 3.88 -1.07 2.53; C 1.79 -0.95 3.39; H 1.94 -0.41 4.33; C 0.62 -1.51 2.94; H -0.35 -1.48 3.44; C 0.86 -2.12 1.64; H 0.17 -2.77 1.12; C -0.94 1.60 -3.57; H -1.09 2.49 -4.20; H -1.07 0.71 -4.21; H 0.09 1.60 -3.19; C -1.93 1.60 -2.41; H -1.85 2.54 -1.84; H -2.96 1.55 -2.80; C -1.76 0.45 -1.44; C -1.27 -0.84 -1.75; H -0.85 -1.16 -2.70; C -1.38 -1.66 -0.59; H -1.11 -2.71 -0.54; C -1.97 -0.87 0.46; H -2.25 -1.22 1.45; C -2.18 0.44 -0.08; H -2.62 1.29 0.44; H 0.16 1.45 -0.81; H 1.07 -0.51 -1.21; N 0.57 1.27 1.67; H 0.40 2.27 1.62; H 0.66 0.92 2.63; N 1.67 0.81 0.89; H 2.42 -0.07 1.62; H 2.18 1.58 0.48"}], "lowest_complexes_found": [{"what": "the products' complex", "enthalpy_over_the_free_reactants_at_298_K_kJ_mol": {"ωB97M-V": 94.7, "PW6B95-D3(BJ)": 94.0, "PBE0-D3(BJ)": 86.9, "r²SCAN-D4": 62.6, "range": "32.1 kJ/mol, 38% of their mean size", "signs": "agree"}, "entropy_at_298_K_J_mol_K": -186.3, "parting": ["Mo–C 2.31 Å, order 0.61; summed over that group's 5 donor atoms, 1.25", "H–N 2.58 Å, order 0.00"], "forming": ["Mo–N 2.07 Å, order 0.88; summed over that group's 2 donor atoms, 1.41", "H–C 1.10 Å, order 0.91"], "charge_on_the_first_reactants_atoms_e": -0.04}]}], "rates": {"°C": [100, 200, 300, 400], "log10_rate_constant_cm3_per_molecule_and_s": {"ωB97M-V": [-37.7, -33.0, -29.8, -27.6], "PW6B95-D3(BJ)": [-37.7, -33.0, -29.9, -27.6], "PBE0-D3(BJ)": [-36.6, -32.1, -29.1, -27.0], "r²SCAN-D4": [-33.7, -29.8, -27.2, -25.3], "range": [4.0, 3.2, 2.7, 2.3]}, "ωB97M-V_log10_chance_per_collision": [-28.3, -23.6, -20.6, -18.4], "ωB97M-V_limited_at_300_°C_by": "a saddle", "ωB97M-V_tunnelling_factor_at_the_highest_saddle": [2.4, 1.7, 1.4, 1.3]}, "run_times": ["search over shapes, conformers and spins, with the learned potential OrbMol-v2 (35 atoms): 283 s on 16 vCPUs (Intel Xeon).", "ωB97X-D3(BJ) relaxations and vibrations, and single points in four functionals, in PySCF, 2 runs (24 to 35 atoms): 4,807 to 6,645 s each on 16 vCPUs (AMD EPYC, Intel Xeon).", "search over shapes, conformers and spins, with the learned potential OrbMol-v2, 3 runs (6 to 24 atoms): 16 to 177 s each on 4 vCPUs (AMD EPYC, Intel Xeon).", "ωB97X-D3(BJ) relaxations and vibrations, and single points in four functionals, in PySCF, 2 runs (6 to 17 atoms): 35 to 633 s each on 4 vCPUs (AMD EPYC).", "search for a reaction's path, with the learned potential OrbMol-v2, 2 runs (41 atoms): 4,274 to 5,171 s each on 16 vCPUs (AMD EPYC).", "ωB97X-D3(BJ) saddle search and vibrations, and single points in four functionals, in PySCF (41 atoms): 9,627 s on 16 vCPUs (AMD EPYC).", "ωB97X-D3(BJ) relaxation of a complex, its vibrations, and single points in four functionals, in PySCF (41 atoms): 15,640 s on 16 vCPUs (AMD EPYC)."]}